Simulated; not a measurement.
{"material": "Cm InGa₃N₄(010) [wurtzite (11-20)] on Fddd Ag₂SeO₄(001)", "family": "junctions of semiconductors and insulators", "design": {"substrate": "Ag2SeO4", "film": "InGa3N4", "fit": 1}, "method": "One abrupt interface between two stoichiometric slabs in vacuum, at 0 K, with the film strained to the substrate. Indices are on the axes of each space group's standard setting. Each crystal was relaxed beforehand in r²SCAN+rVV10 in VASP. The learned potential PET-MAD ranked its faces and endings, and with D3 chose the arrangement, and but for magnetic metals and some other magnets set the film's thinning and inner displacements and each slab's far face, which DFT holds as they are. r²SCAN+rVV10 in our DFT code (PAW, 480 eV, dipole correction) relaxed up to 6 Å on each side of the interface, and the same atoms of each slab alone, for up to three pairs of endings. The values are those of the pair with the highest work of separation less the cost of its two cuts, which is the potential's less what the bare slabs gain in DFT. Band edges are those of the unstrained bulk crystals in HSE06, plus any spin–orbit shift from r²SCAN in VASP, lined up by the atoms' potentials in each slab's middle, and followed to the interface along any field there.", "check_against_measurements": {"summary": "The valence offsets were compared with published measurements on 103 pairs, whatever face was measured, and the conduction offsets on 40, many of them derived from measured gaps. They were 0.91 and 0.93 eV off (root mean square). Half of the valence offsets were within 0.38 eV, but 19 missed by over 1 eV, and the worst by 3.9 eV. Sorted afterwards, those with a face that is said to be made neutral by a partly filled plane, or with a warning of a field, did no better than predicting no change, and those with a gap of over 6 eV were about 1.2 eV off. The work and the dipole are unchecked. About a fifth of the library was added after this comparison: most of its magnets, ordered alloys and semimetals, every crystal of over 24 atoms, and those with Pr, Nd or a noble gas.", "properties": {"valence offset": {"bar": "missed, with a mean error in a change of 0.92 eV, against a bar of 0.35 and 1.76 for predicting no change", "least_change_taken_as_resolved": "0.95 eV"}, "conduction offset": {"bar": "missed, with a mean error in a change of 0.70 eV, against a bar of 0.35 and 1.42 for predicting no change", "least_change_taken_as_resolved": "0.95 eV"}}}, "known_limit": "Our DFT code often warns that a k-mesh, which is shifted off Γ, lacks the crystal's symmetry. For 107 bulk crystals with that warning, the HSE06 gaps were within 0.1 eV of VASP's. Its effect on the slabs is untested.", "warnings": ["InGa₃N₄ is a small ordered cell, which stands for a crystal whose mixed atoms are usually disordered. Its gap and band edges may differ from a random one's by a few tenths of an eV.", "Nothing tests how far the two crystals would react in time, or whether this interface could be grown. Other faces, endings or oxygen contents can give very different values."], "caution": "Some of these results are doubtful; see the notes after them.", "substrate": {"formula": "Ag2SeO4", "space_group": "Fddd", "lattice_lengths_A": [5.957, 10.39, 12.924], "face": "(001)", "cells_in_the_ending": 1, "outer_planes_before_relaxing": "O₂, Ag₂Se at 1.0 Å, O₂ at 1.9 Å", "on_the_relaxed_bare_face": "each element's outermost atom lies at a depth of 0.0 Å for O, 1.0 Å for Ag and 1.1 Å for Se", "hse06_gap_eV": 2.03, "r2scan_rvv10_gap_without_spin_orbit_coupling_eV": 0.72, "spin_orbit_coupling_included": true, "bare_ionisation_energy_eV": 7.05, "bare_electron_affinity_eV": 5.02}, "film": {"formula": "InGa3N4", "space_group": "Cm", "lattice_lengths_A": [12.058, 3.263, 5.677], "face": "(010)", "cells_in_the_ending": 1, "outer_planes_before_relaxing": "InGa₃N₄, InGa₃N₄ at 1.6 Å", "on_the_relaxed_bare_face": "each element's outermost atom lies at a depth of 0.0 Å for N, 0.1 Å for In and 0.4 Å for Ga", "note": "The lattice lengths are the unstrained crystal's, and the bare levels the strained film's.", "hse06_gap_eV": 2.19, "r2scan_rvv10_gap_without_spin_orbit_coupling_eV": 1.36, "spin_orbit_coupling_included": true, "bare_ionisation_energy_eV": 6.2, "bare_electron_affinity_eV": 4.01}, "fit": "1 cell of InGa₃N₄(010) on 2 of Ag₂SeO₄(001), with [001] along [100], in 61.9 Å² and 210 atoms; the film is strained by +5.0% and −2.6% in the plane and −0.8% along its normal", "values": {"valence_offset_eV": 0.56, "conduction_offset_eV": 0.71, "work_of_separation_J_per_m2": 1.26, "shortest_distance_across_A": 1.94, "interface_dipole_eV": -0.29, "alignment": "staggered (type II), with the lower conduction edge in Ag₂SeO₄ and the higher valence edge in InGa₃N₄"}, "standard_errors": {}, "definitions": {"valence_offset_eV": "The film's valence edge less the substrate's.", "conduction_offset_eV": "The film's conduction edge less the substrate's.", "work_of_separation_J_per_m2": "The energy to part the interface into two relaxed slabs, with the film still strained.", "shortest_distance_across_A": "The shortest distance between an atom of the substrate and one of the film.", "interface_dipole_eV": "How far joining raises the film's levels against the substrate's, from where a common vacuum level puts them."}, "search": ["the learned potential PET-MAD, with D3's dispersion, relaxed 32 placings, and has a work of separation of 1.16 J/m² for this one", "Ag₂SeO₄ ends, before relaxing and in one cell of its face, in O₂, Ag₂Se at 1.0 Å, O₂ at 1.9 Å", "InGa₃N₄ ends, before relaxing and in one cell of its face, in InGa₃N₄, InGa₃N₄ at 1.6 Å", "InGa₃N₄'s indices are on its ordered cell's axes, and its (010) is the (11-20) face of its parent wurtzite"], "other_endings": [], "bonding": "shortest distance across 1.94 Å (Ga–O, the film's atom first); contacts within 1.17 times their covalent radii and 0.7 Å of both atoms' shortest: Ga–O 4.8 per nm² at 1.94–2.04 Å, N–Se 1.6 per nm² at 2.06 Å, N–Ag 4.8 per nm² at 2.16–2.39 Å, In–O 3.2 per nm² at 2.30–2.42 Å", "structure": {"cell_A": [[5.957, 0.0, 0.0], [0.0, 10.39, 0.0], [0.0, 0.0, 57.6]], "symbols": "O O Ag Ag Se O O O O Ag Ag Se O O O O Ag Ag Se O O O O Ag Ag Se O O O O Ag Ag Se O O O O Ag Ag Se O O O O Ag Ag Se O O O O Ag Ag Se O O O O Ag Ag Se O O O O Ag Ag Se O O O O Ag Ag Se O O O O Ag Ag Se O O O O Ag Ag Se O O O O Ag Ag Se O O In Ga Ga Ga N N N N In Ga Ga Ga N N N N In Ga Ga Ga N N N N In Ga Ga Ga N N N N In Ga Ga Ga N N N N In Ga Ga Ga N N N N In Ga Ga Ga N N N N In Ga Ga Ga N N N N In Ga Ga Ga N N N N In Ga Ga Ga N N N N In Ga Ga Ga N N N N In Ga Ga Ga N N N N In Ga Ga Ga N N N N In Ga Ga Ga N N N N", "substrate_atoms": 98, "positions_from_the_learned_potential_A": [[2.04, 4.18, 6.91], [0.94, 1.03, 6.91], [0.07, 3.35, 7.9], [2.9, 1.87, 7.9], [5.96, 0.01, 7.8], [4.98, 0.99, 8.75], [3.96, 4.22, 8.75], [2.43, 1.61, 10.23], [0.54, 3.59, 10.23], [4.42, 4.46, 11.09], [4.52, 0.74, 11.1], [1.49, 2.6, 11.17], [2.43, 3.59, 12.11], [0.55, 1.6, 12.11], [5.02, 4.2, 13.43], [3.91, 0.99, 13.43], [2.98, 3.3, 14.39], [0.0, 1.89, 14.39], [2.98, 0.0, 14.39], [2.04, 0.99, 15.34], [0.94, 4.2, 15.34], [5.4, 1.6, 16.66], [3.53, 3.59, 16.66], [1.49, 4.49, 17.62], [1.49, 0.7, 17.62], [4.47, 2.6, 17.62], [5.4, 3.59, 18.58], [3.53, 1.6, 18.58], [2.04, 4.2, 19.89], [0.94, 0.99, 19.89], [5.96, 3.3, 20.85], [2.98, 1.89, 20.85], [0.0, 0.0, 20.85], [5.02, 0.99, 21.81], [3.91, 4.2, 21.81], [2.43, 1.6, 23.13], [0.55, 3.59, 23.13], [4.31, 4.5, 23.99], [4.38, 0.76, 24.24], [1.42, 2.55, 24.08], [2.29, 3.51, 25.12], [0.47, 1.52, 24.98], [4.82, 3.77, 26.11], [3.83, 1.21, 28.22], [2.58, 3.64, 27.39], [0.35, 1.74, 27.33], [3.11, 10.09, 27.72], [1.37, 9.72, 27.73], [0.05, 4.17, 28.35], [5.02, 9.38, 6.91], [3.92, 6.23, 6.91], [3.05, 8.54, 7.9], [5.88, 7.07, 7.9], [2.98, 5.2, 7.8], [2.0, 6.18, 8.75], [0.98, 9.42, 8.75], [5.41, 6.81, 10.23], [3.52, 8.78, 10.23], [1.44, 9.66, 11.09], [1.54, 5.93, 11.1], [4.47, 7.79, 11.17], [5.4, 8.79, 12.11], [3.53, 6.8, 12.11], [2.04, 9.4, 13.43], [0.94, 6.19, 13.43], [5.96, 8.5, 14.39], [2.98, 7.09, 14.39], [5.96, 5.2, 14.39], [5.02, 6.19, 15.34], [3.91, 9.4, 15.34], [2.43, 6.8, 16.66], [0.55, 8.79, 16.66], [4.47, 9.69, 17.62], [4.47, 5.9, 17.62], [1.49, 7.79, 17.62], [2.43, 8.79, 18.58], [0.55, 6.8, 18.58], [5.02, 9.4, 19.89], [3.91, 6.19, 19.89], [2.98, 8.5, 20.85], [0.0, 7.09, 20.85], [2.98, 5.2, 20.85], [2.04, 6.19, 21.81], [0.94, 9.4, 21.81], [5.4, 6.8, 23.13], [3.53, 8.79, 23.13], [1.57, 9.75, 24.07], [1.47, 5.8, 24.04], [4.51, 7.82, 24.07], [5.52, 8.76, 24.99], [3.54, 6.84, 24.99], [3.09, 0.09, 26.08], [0.47, 5.92, 26.32], [5.85, 7.84, 28.18], [1.75, 7.89, 26.03], [5.3, 5.0, 27.08], [4.01, 5.87, 27.62], [3.87, 8.53, 27.49], [5.86, 2.26, 50.54], [4.24, 4.93, 50.25], [5.7, 7.51, 50.27], [4.18, 10.14, 50.18], [0.02, 4.3, 50.47], [4.08, 6.71, 50.69], [5.86, 9.35, 50.35], [3.91, 1.53, 50.54], [2.93, 7.38, 49.06], [1.04, 9.99, 48.92], [2.99, 2.23, 48.99], [1.02, 4.84, 48.93], [2.95, 9.49, 48.86], [1.18, 1.53, 49.02], [2.98, 4.22, 48.93], [0.9, 6.79, 48.91], [0.02, 2.19, 47.34], [4.02, 4.81, 47.27], [5.92, 7.44, 47.28], [3.98, 10.07, 47.26], [0.01, 4.32, 47.29], [4.11, 6.73, 47.36], [5.94, 9.43, 47.28], [3.9, 1.63, 47.32], [2.98, 7.4, 45.69], [1.03, 9.99, 45.69], [2.96, 2.24, 45.69], [0.99, 4.88, 45.69], [2.98, 9.52, 45.69], [1.16, 1.52, 45.69], [2.96, 4.23, 45.69], [0.92, 6.83, 45.69], [0.0, 2.2, 44.08], [4.01, 4.79, 44.08], [5.94, 7.44, 44.08], [3.97, 10.07, 44.08], [0.01, 4.33, 44.08], [4.14, 6.71, 44.08], [5.93, 9.42, 44.08], [3.9, 1.63, 44.08], [2.98, 7.4, 42.46], [1.03, 9.99, 42.46], [2.96, 2.24, 42.46], [0.99, 4.88, 42.46], [2.98, 9.52, 42.46], [1.16, 1.52, 42.46], [2.96, 4.23, 42.46], [0.92, 6.83, 42.46], [0.0, 2.2, 40.84], [4.01, 4.79, 40.84], [5.94, 7.44, 40.84], [3.97, 10.07, 40.84], [0.01, 4.33, 40.84], [4.14, 6.71, 40.84], [5.93, 9.42, 40.84], [3.9, 1.63, 40.84], [2.98, 7.4, 39.22], [1.03, 9.99, 39.22], [2.96, 2.24, 39.22], [0.99, 4.88, 39.22], [2.98, 9.52, 39.22], [1.16, 1.52, 39.22], [2.96, 4.23, 39.22], [0.92, 6.83, 39.22], [0.0, 2.2, 37.6], [4.01, 4.79, 37.6], [5.94, 7.44, 37.6], [3.97, 10.07, 37.6], [0.01, 4.33, 37.6], [4.14, 6.71, 37.6], [5.93, 9.42, 37.6], [3.9, 1.63, 37.6], [2.98, 7.4, 35.99], [1.03, 9.99, 35.98], [2.96, 2.24, 35.98], [0.99, 4.88, 35.98], [2.98, 9.52, 35.98], [1.16, 1.52, 35.98], [2.96, 4.23, 35.98], [0.92, 6.83, 35.98], [0.0, 2.2, 34.37], [4.01, 4.79, 34.37], [5.94, 7.44, 34.37], [3.97, 10.07, 34.37], [0.01, 4.33, 34.37], [4.14, 6.71, 34.37], [5.93, 9.42, 34.37], [3.9, 1.63, 34.37], [3.03, 7.36, 32.67], [1.06, 10.0, 32.79], [2.95, 2.26, 32.78], [1.01, 4.87, 32.81], [3.0, 9.49, 32.77], [1.15, 1.53, 32.71], [2.96, 4.25, 32.77], [0.95, 6.83, 32.78], [5.93, 2.23, 31.04], [4.02, 4.78, 31.09], [0.06, 7.4, 31.14], [4.03, 10.07, 31.19], [5.93, 4.33, 31.24], [4.19, 6.72, 30.99], [5.94, 9.39, 31.17], [3.91, 1.6, 31.22], [3.12, 7.37, 29.28], [1.1, 10.05, 29.73], [2.85, 2.15, 29.71], [1.13, 4.89, 29.79], [2.96, 9.52, 29.68], [1.08, 1.51, 29.44], [2.84, 4.05, 29.7], [1.12, 6.78, 29.62]], "relaxed_positions_A": [[2.04, 4.18, 6.91], [0.94, 1.03, 6.91], [0.07, 3.35, 7.9], [2.9, 1.87, 7.9], [5.96, 0.01, 7.8], [4.98, 0.99, 8.75], [3.96, 4.22, 8.75], [2.43, 1.61, 10.23], [0.54, 3.59, 10.23], [4.42, 4.46, 11.09], [4.52, 0.74, 11.1], [1.49, 2.6, 11.17], [2.43, 3.59, 12.11], [0.55, 1.6, 12.11], [5.02, 4.2, 13.43], [3.91, 0.99, 13.43], [2.98, 3.3, 14.39], [0.0, 1.89, 14.39], [2.98, 0.0, 14.39], [2.04, 0.99, 15.34], [0.94, 4.2, 15.34], [5.4, 1.6, 16.66], [3.53, 3.59, 16.66], [1.49, 4.49, 17.62], [1.49, 0.7, 17.62], [4.47, 2.6, 17.62], [5.4, 3.59, 18.58], [3.53, 1.6, 18.58], [2.04, 4.2, 19.89], [0.94, 0.99, 19.89], [5.96, 3.3, 20.85], [2.98, 1.89, 20.85], [0.0, 0.0, 20.85], [5.02, 0.99, 21.81], [3.91, 4.2, 21.81], [2.43, 1.6, 23.13], [0.55, 3.59, 23.13], [4.31, 4.5, 23.99], [4.38, 0.74, 24.24], [1.43, 2.55, 24.07], [2.29, 3.52, 25.11], [0.47, 1.52, 24.97], [4.82, 3.76, 26.09], [3.85, 1.21, 28.22], [2.6, 3.6, 27.37], [0.34, 1.74, 27.32], [3.1, 10.1, 27.71], [1.35, 9.72, 27.72], [0.06, 4.19, 28.33], [5.02, 9.38, 6.91], [3.92, 6.23, 6.91], [3.05, 8.54, 7.9], [5.88, 7.07, 7.9], [2.98, 5.2, 7.8], [2.0, 6.18, 8.75], [0.98, 9.42, 8.75], [5.41, 6.81, 10.23], [3.52, 8.78, 10.23], [1.44, 9.66, 11.09], [1.54, 5.93, 11.1], [4.47, 7.79, 11.17], [5.4, 8.79, 12.11], [3.53, 6.8, 12.11], [2.04, 9.4, 13.43], [0.94, 6.19, 13.43], [5.96, 8.5, 14.39], [2.98, 7.09, 14.39], [5.96, 5.2, 14.39], [5.02, 6.19, 15.34], [3.91, 9.4, 15.34], [2.43, 6.8, 16.66], [0.55, 8.79, 16.66], [4.47, 9.69, 17.62], [4.47, 5.9, 17.62], [1.49, 7.79, 17.62], [2.43, 8.79, 18.58], [0.55, 6.8, 18.58], [5.02, 9.4, 19.89], [3.91, 6.19, 19.89], [2.98, 8.5, 20.85], [0.0, 7.09, 20.85], [2.98, 5.2, 20.85], [2.04, 6.19, 21.81], [0.94, 9.4, 21.81], [5.4, 6.8, 23.13], [3.53, 8.79, 23.13], [1.57, 9.74, 24.14], [1.47, 5.8, 24.04], [4.51, 7.82, 24.06], [5.52, 8.75, 24.98], [3.54, 6.83, 24.98], [3.07, 0.12, 26.07], [0.46, 5.92, 26.27], [5.83, 7.83, 28.17], [1.79, 7.83, 26.12], [5.3, 5.0, 27.06], [4.0, 5.86, 27.6], [3.88, 8.56, 27.47], [5.86, 2.27, 50.54], [4.25, 4.93, 50.24], [5.71, 7.51, 50.27], [4.18, 10.14, 50.18], [0.03, 4.3, 50.47], [4.09, 6.71, 50.69], [5.87, 9.35, 50.35], [3.92, 1.54, 50.54], [2.94, 7.38, 49.06], [1.04, 10.0, 48.92], [3.0, 2.23, 48.99], [1.03, 4.85, 48.93], [2.95, 9.49, 48.86], [1.18, 1.53, 49.02], [2.98, 4.22, 48.93], [0.9, 6.79, 48.91], [0.02, 2.2, 47.34], [4.03, 4.81, 47.27], [5.93, 7.44, 47.28], [3.99, 10.07, 47.26], [0.02, 4.32, 47.29], [4.11, 6.74, 47.36], [5.94, 9.44, 47.28], [3.9, 1.64, 47.31], [2.99, 7.4, 45.69], [1.03, 9.99, 45.69], [2.96, 2.25, 45.69], [1.0, 4.88, 45.69], [2.99, 9.53, 45.69], [1.17, 1.52, 45.69], [2.96, 4.23, 45.69], [0.92, 6.83, 45.69], [0.01, 2.21, 44.08], [4.01, 4.8, 44.07], [5.94, 7.44, 44.07], [3.98, 10.08, 44.07], [0.01, 4.33, 44.07], [4.15, 6.72, 44.07], [5.94, 9.43, 44.07], [3.9, 1.64, 44.07], [2.99, 7.4, 42.46], [1.03, 9.99, 42.46], [2.96, 2.25, 42.46], [1.0, 4.88, 42.46], [2.99, 9.53, 42.46], [1.17, 1.52, 42.46], [2.96, 4.23, 42.46], [0.92, 6.83, 42.46], [0.01, 2.21, 40.84], [4.01, 4.8, 40.84], [5.94, 7.44, 40.84], [3.98, 10.08, 40.84], [0.01, 4.33, 40.84], [4.15, 6.72, 40.84], [5.94, 9.43, 40.84], [3.9, 1.64, 40.84], [2.99, 7.4, 39.22], [1.03, 9.99, 39.22], [2.96, 2.25, 39.22], [1.0, 4.88, 39.22], [2.99, 9.53, 39.22], [1.17, 1.52, 39.22], [2.96, 4.23, 39.22], [0.92, 6.83, 39.22], [0.01, 2.21, 37.6], [4.01, 4.8, 37.6], [5.94, 7.44, 37.6], [3.98, 10.08, 37.6], [0.01, 4.33, 37.6], [4.15, 6.72, 37.6], [5.94, 9.43, 37.6], [3.9, 1.64, 37.6], [2.99, 7.4, 35.98], [1.03, 9.99, 35.98], [2.96, 2.25, 35.98], [1.0, 4.88, 35.98], [2.99, 9.53, 35.98], [1.17, 1.52, 35.98], [2.96, 4.23, 35.98], [0.92, 6.83, 35.98], [0.01, 2.21, 34.37], [4.01, 4.8, 34.37], [5.94, 7.44, 34.37], [3.98, 10.08, 34.37], [0.01, 4.33, 34.37], [4.15, 6.72, 34.37], [5.94, 9.43, 34.37], [3.9, 1.64, 34.37], [3.03, 7.36, 32.67], [1.06, 10.01, 32.79], [2.95, 2.26, 32.78], [1.01, 4.88, 32.8], [3.0, 9.49, 32.77], [1.15, 1.54, 32.71], [2.96, 4.25, 32.77], [0.95, 6.83, 32.78], [5.93, 2.24, 31.04], [4.01, 4.78, 31.1], [0.06, 7.4, 31.14], [4.03, 10.07, 31.19], [5.93, 4.34, 31.24], [4.2, 6.72, 30.99], [5.94, 9.4, 31.17], [3.91, 1.6, 31.22], [3.12, 7.37, 29.28], [1.1, 10.05, 29.72], [2.85, 2.16, 29.71], [1.12, 4.9, 29.79], [2.96, 9.51, 29.67], [1.09, 1.51, 29.43], [2.84, 4.07, 29.7], [1.11, 6.79, 29.61]], "largest_force_eV_per_A": 0.029}, "notes_on_the_results": {"warnings": ["The joined cell has rearranged, moving an atom of O in Ag₂SeO₄ by 1.9 Å, and another search could end elsewhere.", "Alone, the slab of Ag₂SeO₄ has rearranged, moving an atom of O by 1.6 Å, much as in the joined cell. Its bare levels are that slab's, and the work is measured against it."]}, "run_times": ["structure search with the learned potential PET-MAD and D3 (210 atoms): 1,010 s on 16 vCPUs (AMD EPYC).", "r²SCAN+rVV10 potentials and edges of a bulk crystal in our DFT code, 2 runs (8 to 14 atoms): 7 to 13 s each on 16 vCPUs (AMD EPYC).", "HSE06 band edges of a bulk crystal in our DFT code, 2 runs (8 to 14 atoms): 9 to 20 s each on 16 vCPUs (AMD EPYC, Intel Xeon).", "r²SCAN+rVV10 relaxation of a slab in our DFT code, 3 runs (98 to 210 atoms): 93 to 803 s each on 16 vCPUs (AMD EPYC).", "r²SCAN+rVV10 single point of a slab in our DFT code, 3 runs (98 to 210 atoms): 52 to 276 s each on 16 vCPUs (AMD EPYC, Intel Xeon)."]}